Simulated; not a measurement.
{"formula": "Tl2U2O7", "space_group": "Imma", "property": "Bader charges", "method": {"name": "r²SCAN, with Bader's analysis of the density", "program": "our DFT code", "known_error": "In our tests on over 100 crystals, our DFT code's and VASP's mean charges of an element differed by 0.01 e in the median, and by about 0.3 e at most, in perchlorates, where our DFT code's match a calculation with all the electrons."}, "notes": ["Sites are numbered by element in the order of the structure's list, and are given only where an element's atoms differ by 0.05 e or more.", "A Bader charge is not an oxidation state: in a salt it's usually smaller, and in an alloy it also counts how the atoms share the space.", "Our own script averages the atoms' charges, and gives any maximum of the density on a bond between two like atoms of a non-metal or metalloid to those atoms.", "The values leave out spin–orbit coupling.", "The remaining notes are on the crystal's structure and ground state.", "Where empty 5f levels set the gap, that in r²SCAN can be far narrower than a hybrid functional's, and we haven't tested it against measurement.", "With spin–orbit coupling a gap in r²SCAN is usually too narrow, so it needn't be nearer the real one than the gap without."], "structure": {"cell": {"a": 8.161, "b": 11.226, "c": 8.456}, "sites": [["Tl", "4a", 0, 0, 0], ["Tl", "4c", 0.25, 0.25, 0.25], ["U", "4b", 0, 0, 0.5], ["U", "4d", 0.25, 0.25, 0.75], ["O", "4e", 0, 0.25, 0.8268], ["O", "8h", 0, 0.0815, 0.3071], ["O", "16j", 0.1967, 0.1211, 0.5843]], "relaxed_in": "r²SCAN", "starting_structure": "a guess, made by putting other elements into another crystal's structure, and relaxing or resizing it with learned potentials"}, "values": {"mean_charges_e": {"Tl": 0.82, "U": 3.02, "O": -1.1}, "charges_of_unlike_sites_e": {"O1": -1.13, "O2": -1.04, "O3": -1.12}, "mean_basin_volumes_Å3": {"Tl": 28.8, "U": 14.5, "O": 15.3}}, "ground_state": {"method": "r²SCAN", "program": "our DFT code", "energy_above_hull_meV_per_atom": 0, "magnetic_order": "none"}, "run_times": {"this_property": ["Our DFT code, r²SCAN single point with Bader charges (22 atoms, 5×5×5 k-mesh): 30 s on 16 vCPUs (Intel Xeon)."]}}